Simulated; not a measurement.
{"property": "nucleation of a metal on a surface: a small cluster, flat against heaped", "metal": "Al", "atoms": 5, "substrate": "hydroxylated monoclinic HfO₂(-111), with 2.3 terminal OH and 2.3 bridging OH per nm²", "series": ["Al clusters on hydroxylated monoclinic HfO₂(-111), with 2.3 terminal OH and 2.3 bridging OH per nm², by the number of atoms", "Clusters of 5 atoms on hydroxylated monoclinic HfO₂(-111), with 2.3 terminal OH and 2.3 bridging OH per nm², by the metal", "Clusters of 5 Al atoms, by the substrate"], "slab": "The slab was cut from the bulk crystal, with 3 trilayers, of which the lowest is held. Water was split on it, at places that were sought with the learned potential PET-MAD and ranked in r²SCAN+rVV10. Its back has the same ending, which is held too. Its cell has 126 atoms. A terminal OH can lean over to bridge two Hf at almost no change of energy, so an adsorbate can move it. On the like face of ZrO₂ every OH is bridging.", "method": "Plane-wave PAW DFT, with a dipole correction, a 2×2 k-mesh and 0.03 eV of Gaussian smearing, from which the energies are extrapolated to none. r²SCAN+rVV10 (cutoff 570 eV) chose the structures. PBEsol (510 eV) and rev-vdW-DF2 (510 eV) relaxed those again wherever they give a value, with no wider search. All are on r²SCAN+rVV10's lattice. In the DFT code each final energy had a search for lower electronic states with collinear spins, which doesn't try every magnetic order. There is no spin–orbit, zero-point or thermal term, and no vibrations were calculated. The free atom is in each method's lowest state, which needn't be the real atom's.", "search": "The learned potentials PET-MAD-S v1.6.0 and PET-OMat-S v1.0.0 (with D3) and a third one relaxed 530 random, grown and altered starts, and any that split or came within 4.3 Å of its periodic image was dropped. r²SCAN+rVV10 at 450 eV on a 1×1 k-mesh shifted off Γ began to relax 27 of their low structures, and went on with 9, of which 3 had the full settings. A potential also chose some of the relaxations' steps, but every structure here ends on DFT's own forces (at most 0.06 eV/Å, or 0.08 in the other relaxed methods).", "definitions": "A cluster is heaped if an atom sits on top of others, or stands over 1.2 Å above one and clearly further from the slab, so an upright one counts. Any other is called flat, and can be tilted, puckered or even three-dimensional. Either may be a saddle. One under which a bond of the slab has parted counts apart, as reacted. Reactions, alloying and defects weren't searched for. But for their difference, the energies are of the lower of flat and heaped, and a positive binding is a gain.", "known_errors": "This method missed our own marks against measurements. In r²SCAN+rVV10, dimers' binding on metals had a median error of 47% (0.09 eV; always guessing the measured median gives 34%), too strong in 6 of 14, with the right sign in 10 of 11 changes over 0.1 eV. Lone atoms' binding, nearly all on metals, had a median error of 26% (0.53 eV; always guessing the measured median gives 15%), too strong in 21 of 26, with the right sign in 48 of 62 changes over 0.1 eV. Whether the flat cluster of six is the lower gave the observed wetting in 50 of 59 pairs, and wrongly said 'wets' in 9 and 'does not wet' in 0, while guessing that metals alone are wetted gets 50. No nitride, silica or passivated face was among these. A search of twice the effort from another seed, on 25 random pairs of this sort, ended over 0.1 eV lower for 8 of 129 structures and as much higher for 1 (by at most 1.2 eV, or 11% of that one's binding against free atoms). It found 6 forms that the first hadn't, and missed 3. With a denser mesh (and a metal one layer thicker) or a wider sheet, the binding per atom of 12 clusters of four against free atoms moved by at most 0.09 eV (2%). Heaped less flat moved by at most 0.11 eV (10% of its mean size), but for one case whose new search missed the lowest heap, by 2.0 eV.", "doubts": ["Some of these results are doubtful; see the notes after them."], "energies_eV": {"heaped less flat, for the whole cluster (positive if flat is lower)": {"r²SCAN+rVV10": -1.04, "PBEsol": -0.88, "rev-vdW-DF2": -0.84}, "binding per atom, against lone adatoms": {"r²SCAN+rVV10": 0.35, "PBEsol": 0.47, "rev-vdW-DF2": 0.35}, "binding of the last atom, against a lone adatom": {"r²SCAN+rVV10": 0.58, "PBEsol": 0.63, "rev-vdW-DF2": 0.52}, "energy per atom over the bulk metal": {"r²SCAN+rVV10": 0.95, "PBEsol": 1.04, "rev-vdW-DF2": 0.86}, "binding per atom, against free atoms": {"r²SCAN+rVV10": 2.79, "PBEsol": 2.77, "rev-vdW-DF2": 2.49}, "binding against two clusters, of 3 and 2 atoms": {"r²SCAN+rVV10": 1.44, "PBEsol": 1.38, "rev-vdW-DF2": 1.27}}, "agreement_on_the_sign": {"heaped less flat, for the whole cluster (positive if flat is lower)": "all 3 methods agree", "binding per atom, against lone adatoms": "all 3 methods agree"}, "reacted_over_the_lowest_intact_in_r²SCAN+rVV10_eV": 0.05, "structures_in_r²SCAN+rVV10": {"surface_cell_ang": [[11.87, 0.0], [-4.94, 11.03]], "flat": {"shape": "planar", "raised_atoms": 0, "distances_between_neighbours_ang": [2.5, 2.62, 2.66, 2.69, 2.7, 3.41], "each_atom's_nearest_in_the_slab_ang": ["O 1.95", "O 1.91, O 1.92", "O 1.95", "O 2.12", "O 2.10"], "heights_over_the_clean_slab's_highest_atom_but_H_ang": [0.7, 0.53, 1.16, 0.59, 1.18], "largest_move_of_a_slab_atom_but_H_ang": 0.5, "atoms'_Hirshfeld_moments_muB": [0.0, 0.0, 0.0, 0.4, 0.0], "moment_of_the_cell_muB": 1.0, "highest_filled_and_lowest_empty_level_on_the_mesh_from_the_vacuum_eV": [-3.98, -3.16], "binding_within_the_cluster_lifted_off_and_frozen_eV": 8.06, "binding_of_that_frozen_cluster_to_the_slab_eV": 4.86, "distance_to_its_periodic_image_ang": 6.9, "atoms_from_its_middle_ang": ["Al -2.01 2.01 -0.13", "Al -1.99 -0.65 -0.30", "Al 0.42 1.69 0.33", "Al 2.95 -2.12 -0.24", "Al 0.62 -0.93 0.35"], "nearest_slab_atoms_ang": ["O -3.79 -1.19 -0.64", "O -1.82 -1.20 -2.13", "O -2.05 2.74 -1.95", "O 1.94 2.29 -0.74", "O 0.93 -0.10 -1.56", "O 3.56 -0.93 -1.89", "H 1.56 0.61 -1.34", "H 2.78 2.23 -0.27", "H -4.47 -0.86 -0.04", "Hf 4.65 -2.94 -2.33", "Hf -0.90 0.83 -2.55", "Hf -3.96 -0.76 -2.78", "H 2.14 -5.24 -0.16", "O 0.36 2.34 -2.87", "Hf 1.85 -1.13 -3.18"]}, "heaped": {"shape": "three-dimensional", "raised_atoms": 1, "distances_between_neighbours_ang": [2.46, 2.56, 2.67, 2.83, 2.96], "each_atom's_nearest_in_the_slab_ang": ["O 2.02", "O 1.83, O 2.02", "O 1.90, O 1.97", "H 3.13, Hf 3.39, O 3.44, O 3.52, O 3.55", "O 1.90, O 1.94"], "heights_over_the_clean_slab's_highest_atom_but_H_ang": [0.71, 0.77, 0.49, 1.76, 0.51], "largest_move_of_a_slab_atom_but_H_ang": 0.61, "bader_charge_e": 2.22, "atoms'_Hirshfeld_moments_muB": [0.2, 0.1, 0.0, 0.2, 0.1], "moment_of_the_cell_muB": 1.0, "highest_filled_and_lowest_empty_level_on_the_mesh_from_the_vacuum_eV": [-3.77, -3.16], "binding_within_the_cluster_lifted_off_and_frozen_eV": 7.39, "binding_of_that_frozen_cluster_to_the_slab_eV": 6.56, "distance_to_its_periodic_image_ang": 6.5, "atoms_from_its_middle_ang": ["Al -0.38 1.14 -0.14", "Al 1.86 -0.59 -0.08", "Al -0.87 -3.47 -0.36", "Al -0.31 -1.18 0.92", "Al -0.30 4.10 -0.34"], "nearest_slab_atoms_ang": ["O 3.27 0.35 -0.78", "O -2.11 4.44 -0.80", "O -2.70 -3.18 -0.78", "O -0.09 4.15 -2.27", "O -0.72 -3.14 -2.29", "O -0.97 0.65 -2.01", "O 2.05 -2.10 -1.41", "H 1.73 -2.81 -0.82", "H 4.14 0.29 -0.36", "H -3.43 -3.59 -0.30", "H -2.77 4.84 -0.21", "H 2.44 4.82 -0.65", "Hf 0.39 2.16 -2.72", "O 1.51 0.28 -2.82", "Hf -0.32 -5.27 -2.63", "Hf 0.15 -1.19 -2.44", "H -3.21 2.03 -0.82", "Hf 0.86 6.14 -2.39", "Hf -2.18 4.58 -2.90", "Hf -2.82 -2.78 -2.85", "O 2.64 5.27 -1.48"]}, "reacted": {"shape": "three-dimensional", "distances_between_neighbours_ang": [2.48, 2.59, 2.65, 2.74, 2.75, 2.76, 2.77, 2.92], "each_atom's_nearest_in_the_slab_ang": ["O 1.88, O 1.96", "O 1.80", "O 1.89", "O 4.19", "O 1.99"], "heights_over_the_clean_slab's_highest_atom_but_H_ang": [0.55, 0.98, 0.91, 2.87, 0.72], "slab_bonds_parted": {"H–O": 1}, "largest_move_of_a_slab_atom_but_H_ang": 0.99, "bader_charge_e": 1.66, "atoms'_Hirshfeld_moments_muB": [0.0, 0.1, 0.1, 0.1, 0.0], "moment_of_the_cell_muB": 1.0, "highest_filled_and_lowest_empty_level_on_the_mesh_from_the_vacuum_eV": [-3.92, -3.24], "distance_to_its_periodic_image_ang": 8.3, "atoms_from_its_middle_ang": ["Al -1.18 0.65 -0.66", "Al 1.27 1.87 -0.22", "Al 0.99 -1.03 -0.30", "Al 0.29 0.60 1.66", "Al -1.37 -2.09 -0.49"], "nearest_slab_atoms_ang": ["O 1.87 2.13 -1.90", "O -2.78 1.54 -1.08", "O 2.49 -1.85 -1.09", "O -0.87 1.09 -2.55", "O -1.72 -2.56 -2.39", "H 3.28 -2.03 -0.56", "H -3.50 1.62 -0.45", "H -3.94 -1.29 -1.11", "H 2.44 4.50 -0.60", "Hf -0.41 -0.95 -3.05", "O 1.57 -0.37 -3.19", "Hf 0.13 3.08 -2.76", "Hf -2.93 1.50 -3.21", "Hf -0.55 -4.35 -2.79", "O 0.73 -2.80 -3.14"]}}, "lone_adatom": {"binding_against_the_free_atom_eV": {"r²SCAN+rVV10": 2.44, "PBEsol": 2.31, "rev-vdW-DF2": 2.14}, "in_r²SCAN+rVV10": {"each_atom's_nearest_in_the_slab_ang": ["O 1.92, O 1.94"], "heights_over_the_clean_slab's_highest_atom_but_H_ang": [0.53], "largest_move_of_a_slab_atom_but_H_ang": 0.5, "bader_charge_e": 0.71, "atoms'_Hirshfeld_moments_muB": [0.3], "moment_of_the_cell_muB": 1.0, "highest_filled_and_lowest_empty_level_on_the_mesh_from_the_vacuum_eV": [-3.63, -2.5]}}, "free_atom's_unpaired_electrons": {"r²SCAN+rVV10": 1.0, "PBEsol": 1.0, "rev-vdW-DF2": 1.0, "HSE06+D3(BJ)": 1.0}, "bulk_metal_cohesive_energy_eV": {"r²SCAN+rVV10": 3.74, "PBEsol": 3.81, "rev-vdW-DF2": 3.35}, "clean_slab_in_r²SCAN+rVV10": {"band_edges_from_the_vacuum_on_a_2x2_mesh_through_Gamma_eV": [-7.01, -2.15]}, "other_runs": "Those of the lone adatom, the clean slab and the other references are in this pair's record of two atoms, and each smaller cluster's in its own.", "notes_on_the_results": {"doubts": ["With 2 and 3 Al a reacted structure lies lower in r²SCAN+rVV10, so the intact ones that the energies use are only metastable."]}, "run_times": ["relaxations with a learned potential, and not DFT, 5 runs (131 atoms): 2 to 34 s each on one shared H100.", "search for a cluster's structures on the learned potential PET-MAD-S v1.6.0 (131 atoms): 1,449 s on 8 vCPUs (AMD EPYC).", "search for a cluster's structures on the learned potential PET-OMat-S v1.0.0 (131 atoms): 1,967 s on 8 vCPUs (AMD EPYC).", "r²SCAN+rVV10 points of a first look at a cluster, in the DFT code, 13 runs (131 atoms): 177 to 652 s each on 8 vCPUs (AMD EPYC, Intel Xeon).", "r²SCAN+rVV10 points of a first look at a cluster (first steps chosen on PET-MAD-S v1.6.0, corrected to them), in the DFT code, 8 runs (131 atoms): 320 to 1,618 s each on 8 vCPUs (AMD EPYC, Intel Xeon).", "r²SCAN+rVV10 points of a first look at a cluster (first steps chosen on PET-OMat-S v1.0.0, corrected to them), in the DFT code, 6 runs (131 atoms): 307 to 821 s each on 8 vCPUs (AMD EPYC, Intel Xeon).", "r²SCAN+rVV10 points that relax a cluster (first steps chosen on PET-MAD-S v1.6.0, corrected to them), in the DFT code, 4 runs (131 atoms): 909 to 1,941 s each on 8 vCPUs (Intel Xeon).", "r²SCAN+rVV10 points that relax a cluster, in the DFT code, 2 runs (131 atoms): 371 to 3,896 s each on 8 vCPUs (Intel Xeon).", "r²SCAN+rVV10 points that relax a cluster (first steps chosen on PET-OMat-S v1.0.0, corrected to them), in the DFT code, 3 runs (131 atoms): 940 to 1,423 s each on 8 vCPUs (Intel Xeon).", "r²SCAN+rVV10 points that relax a cluster, with the search for lower states (first steps chosen on PET-MAD-S v1.6.0, corrected to them), in the DFT code (131 atoms): 625 s on 16 vCPUs (AMD EPYC).", "r²SCAN+rVV10 points that relax a cluster, with the search for lower states (first steps chosen on PET-OMat-S v1.0.0, corrected to them), in the DFT code, 2 runs (131 atoms): 1,180 to 2,760 s each on 16 vCPUs (AMD EPYC, Intel Xeon).", "PBEsol points that relax a cluster, with the search for lower states (first steps chosen on PET-MAD-S v1.6.0, corrected to them), in the DFT code (131 atoms): 392 s on 16 vCPUs (AMD EPYC).", "rev-vdW-DF2 points that relax a cluster, with the search for lower states (first steps chosen on PET-MAD-S v1.6.0, corrected to them), in the DFT code (131 atoms): 509 s on 16 vCPUs (AMD EPYC).", "r²SCAN+rVV10 single points of a cluster lifted off its slab, with the search for lower states, in the DFT code, 2 runs (5 atoms): 81 to 101 s each on 8 vCPUs (AMD EPYC).", "PBEsol points that relax a cluster, with the search for lower states (first steps chosen on PET-OMat-S v1.0.0, corrected to them), in the DFT code (131 atoms): 712 s on 16 vCPUs (Intel Xeon).", "rev-vdW-DF2 points that relax a cluster, with the search for lower states (first steps chosen on PET-OMat-S v1.0.0, corrected to them), in the DFT code (131 atoms): 690 s on 16 vCPUs (Intel Xeon)."]}